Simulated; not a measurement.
{"formula": "BaCaMgSb2", "space_group": "Cmc2_1", "property": "orbital make-up of the electronic states", "method": {"name": "r²SCAN+rVV10, with Löwdin's projections of the states", "program": "our DFT code", "known_error": "In our tests on 61 crystals, our DFT code and VASP agreed within 0.05 eV on a centre and 1 point on a share nine times in ten, but another choice of orbitals often changes a share by 10 to 60% of itself, and typically moves a centre by 0.1 eV, or by 0.3 for an early metal's d and 0.7 for a metal's p."}, "notes": ["Our DFT code projects the states on free atoms' orbitals, made orthogonal by Löwdin's method, and our own script averages over energy, so counts and shares are approximate.", "A shell's centre is the mean energy of the middle 80% of its filled states, over all its element's atoms, and its marks are the means around their 10% and 90% points. Its count includes its share of the bonds, so a formally empty shell has one too.", "Energies are from the valence-band top, and states are counted down to −17 eV. A shell may have gaps between its marks, so its centre is a mean and needn't be a level. Weight in a distant band can pull a mark far out, and the centre too.", "The shares of the highest filled and the lowest empty state are means over any states that are degenerate with them. Those within 0.3 eV can differ, since a flatter band nearby can outweigh that state.", "The rest of the states lies in shells that aren't named, such as most elements' outer s, or in no orbital, as between the atoms. Most metals' empty p shells aren't projected on, so their neighbours' counts and shares take in part of that weight.", "The empty d shells of Ba and Ca are projected on for the shares, and not for the counts.", "The d shells of Ba and Ca are wide enough to take in part of the neighbours' states, so their weight in the filled states can be too high.", "These states are calculated without spin–orbit coupling, which would split Ba 5p and Sb 5p.", "The remaining notes are on the crystal's structure and ground state.", "Without spin–orbit coupling, a narrow gap in r²SCAN+rVV10 of a compound of Sb, Te, Hg or Tl can be too wide as well as too narrow."], "values": {"filled_shells": {"Ba 5p": {"electrons_per_atom": 6.0, "centre_eV": -13.78, "lower_mark_eV": -13.9, "upper_mark_eV": -13.7}, "Sb 5s": {"electrons_per_atom": 1.8, "centre_eV": -8.71, "lower_mark_eV": -9.2, "upper_mark_eV": -7.5}, "Sb 5p": {"electrons_per_atom": 5.0, "centre_eV": -1.79, "lower_mark_eV": -3.3, "upper_mark_eV": -0.9}}, "shares_within_0.3_eV_of_the_valence_band_top_percent": {"Sb 5p": 83, "Ca 3d": 6, "Ba 5d": 6, "the rest": 4}, "shares_within_0.3_eV_of_the_conduction_band_bottom_percent": {"Ba 5d": 48, "Ca 3d": 29, "Sb 5p": 5, "Sb 5s": 1, "the rest": 18}, "shares_of_the_highest_filled_state_percent": {"Sb 5p": 89, "Ca 3d": 6, "Ba 5d": 1, "the rest": 4}, "shares_of_the_lowest_empty_state_percent": {"Ba 5d": 48, "Ca 3d": 31, "Sb 5p": 2, "Sb 5s": 1, "the rest": 19}}, "structure": {"cell": {"a": 4.768, "b": 18.712, "c": 7.408}, "sites": [["Ba", "4a", 0, 0.1978, 0], ["Ca", "4a", 0, 0.0208, 0.2875], ["Mg", "4a", 0, 0.4068, 0.117], ["Sb", "4a", 0, 0.1643, 0.5167], ["Sb", "4a", 0, 0.4425, 0.5036]], "relaxed_in": "r²SCAN+rVV10", "starting_structure": "a guess, made by putting other elements into another crystal's structure, and relaxing or resizing it with learned potentials"}, "ground_state": {"method": "r²SCAN+rVV10", "program": "our DFT code", "energy_above_hull_meV_per_atom": 0, "magnetic_order": "none"}, "notes_on_the_results": {"notes": ["The highest energy at which Ba 5p holds most of the states is −13.64 eV, and the next band begins 4.00 eV above that."]}, "run_times": {"this_property": ["Our DFT code, r²SCAN+rVV10 single point with density of states, 2 runs (10 atoms, 196 k-points, 1,152-point k-mesh for the density of states): 75 to 90 s each on 16 vCPUs (AMD EPYC).", "Of these, the runs added for the analysis of the shells (methods run: r²SCAN+rVV10) used 24 vCPU-minutes.", "Of these, the runs added for the analysis of the band edges (methods run: r²SCAN+rVV10) used 20 vCPU-minutes.", "A calculation may also rest on runs that weren't added for it."]}}